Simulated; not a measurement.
{"formula": "Pd2Ag3", "space_group": "P4/mmm", "property": "orbital make-up of the electronic states", "method": {"name": "r²SCAN, with Löwdin's projections of the states", "program": "our DFT code", "known_error": "In our tests on 61 crystals, our DFT code and VASP agreed within 0.05 eV on a centre and 1 point on a share nine times in ten, but another choice of orbitals often changes a share by 10 to 60% of itself, and typically moves a centre by 0.1 eV, or by 0.3 for an early metal's d and 0.7 for a metal's p."}, "notes": ["Our DFT code projects the states on free atoms' orbitals, made orthogonal by Löwdin's method, and our own script averages over energy, so counts and shares are approximate.", "A shell's centre is the mean energy of the middle 80% of its filled states, over all its element's atoms, and its marks are the means around their 10% and 90% points. Its count includes its share of the bonds, so a formally empty shell has one too.", "Energies are from the Fermi level, and states are counted down to −12 eV. A shell may have gaps between its marks, so its centre is a mean and needn't be a level. Weight in a distant band can pull a mark far out, and the centre too.", "Densities of states are of both spins, and are converged to about 5%, except beside narrow peaks and in dips. Those at the Fermi level are averaged over about 0.1 eV, so beside a steep edge they take in its tail."], "caution": "Some of these results are doubtful; see the notes after them.", "structure": {"cell": {"a": 3.199, "c": 15.99}, "sites": [["Pd", "2g", 0, 0, 0.2035], ["Pd", "2g", 0, 0, 0.4012], ["Ag", "1a", 0, 0, 0], ["Ag", "1d", 0.5, 0.5, 0.5], ["Ag", "2h", 0.5, 0.5, 0.1052], ["Ag", "2h", 0.5, 0.5, 0.3029]], "relaxed_in": "r²SCAN", "starting_structure": "a guess, made by putting other elements into another crystal's structure, and relaxing or resizing it with learned potentials"}, "values": {"filled_shells": {"Pd 4d": {"electrons_per_atom": 9.5, "centre_eV": -1.83, "lower_mark_eV": -4.5, "upper_mark_eV": -0.6}, "Ag 4d": {"electrons_per_atom": 9.9, "centre_eV": -4.26, "lower_mark_eV": -5.5, "upper_mark_eV": -2.3}}, "states_at_the_fermi_level_per_eV_per_atom": 0.22, "mean_states_per_eV_per_atom_in_ranges_from_the_fermi_level": {"−1.5 to 0 eV": 1.4, "−0.3 to 0 eV": 0.25, "0 to 0.3 eV": 0.21, "0 to 1.5 eV": 0.24}, "shares_at_the_fermi_level_percent": {"Pd 4d": 37, "Ag 4d": 12, "the rest": 51}, "states_at_the_fermi_level_per_eV_per_atom_of_its_element": {"Pd 4d": 0.2, "Ag 4d": 0.044}}, "ground_state": {"method": "r²SCAN", "program": "our DFT code", "energy_above_hull_meV_per_atom": 39, "magnetic_order": "none"}, "notes_on_the_results": {"notes": ["Within 1.5 eV of the Fermi level the density of states, per eV and atom and averaged over about 0.1 eV, is highest (2.45) at the lower end of that range. Within 1.5 eV of the Fermi level it is lowest (0.20) at +0.30 eV.", "The rest of the states lies in shells that aren't named, such as most elements' outer s, or in no orbital, as between the atoms. At the Fermi level it is so large that the named shells are a poor description. Most metals' empty p shells aren't projected on, so their neighbours' counts and shares take in part of that weight."]}, "run_times": {"this_property": ["Our DFT code, r²SCAN single point with density of states (10 atoms, 363 k-points, 2,205-point k-mesh for the density of states): 32 s on 16 vCPUs (AMD EPYC)."]}}